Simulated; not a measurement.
{"solid": "V4P3", "about": "A crystal that was calculated as a possible film or rival in conductors' atomic layer deposition. It may be unstable, or no solid at these temperatures. It was relaxed from a database's structure, with no shaking. No other forms were searched, so this needn't be the lowest or the usual one.", "method": "Plane-wave PAW DFT, with no Hubbard U or spin–orbit coupling. rev-vdW-DF2 made the structures, and the other functionals are single points on those. Each energy had a search for lower electronic states, and is extrapolated to no smearing. optB88-vdW is close kin to rev-vdW-DF2, so their agreement shows little, and RPBE has no dispersion, which leaves layered and molecular crystals strained or unbound. Every functional's thermal terms come from rev-vdW-DF2's harmonic phonons (by phonopy), at a fixed volume, with no electronic, magnetic or configurational entropy. Melting, sublimation and other changes of phase are ignored.", "lab_check": "This sort of solid hasn't been checked against measurements here.", "formation_in_eV_an_atom": {"from": "solid V and black phosphorus", "static_energy": {"rev-vdW-DF2": -0.87, "r²SCAN+rVV10": -0.954, "optB88-vdW": -0.832, "RPBE": -0.845}, "agreement_on_that": "The methods agree on the sign, and range over 0.12 eV an atom, or 14% of their mean.", "enthalpy_at_298_K": {"rev-vdW-DF2": -0.866, "r²SCAN+rVV10": -0.949, "optB88-vdW": -0.827, "RPBE": -0.841}, "free_energy_at_200_°C": {"rev-vdW-DF2": -0.83, "r²SCAN+rVV10": -0.914, "optB88-vdW": -0.792, "RPBE": -0.805}, "free_energy_at_300_°C": {"rev-vdW-DF2": -0.822, "r²SCAN+rVV10": -0.906, "optB88-vdW": -0.784, "RPBE": -0.797}, "free_energy_at_400_°C": {"rev-vdW-DF2": -0.814, "r²SCAN+rVV10": -0.898, "optB88-vdW": -0.776, "RPBE": -0.789}}, "in_rev-vdW-DF2": {"space_group": "Cmcm (63)", "volume_in_Å³_an_atom": 13.1, "shortest_distances_in_Å": {"P–P": 3.084, "P–V": 2.322, "V–V": 2.634}, "structure": {"cell": {"a_Å": 3.238, "b_Å": 6.819, "c_Å": 17.104, "alpha": 90.0, "beta": 90.0, "gamma": 76.264}, "fractional_positions": "V 0.2352 0.5296 0.8395; V 0.7648 0.4704 0.1605; V 0.2352 0.5296 0.6605; V 0.7648 0.4704 0.3395; V 0.0326 0.9348 0.8812; V 0.9674 0.0652 0.1188; V 0.0326 0.9348 0.6188; V 0.9674 0.0652 0.3812; V 0.1688 0.6625 0.0270; V 0.8312 0.3375 0.9730; V 0.1688 0.6625 0.4730; V 0.8312 0.3375 0.5270; V 0.5000 0.0000 0.0000; V 0.5000 0.0000 0.5000; V 0.5603 0.8794 0.2500; V 0.4397 0.1206 0.7500; P 0.4012 0.1976 0.8831; P 0.5988 0.8024 0.1169; P 0.4012 0.1976 0.6169; P 0.5988 0.8024 0.3831; P 0.3430 0.3140 0.0765; P 0.6570 0.6860 0.9235; P 0.3430 0.3140 0.4235; P 0.6570 0.6860 0.5765; P 0.1974 0.6051 0.2500; P 0.8026 0.3949 0.7500; P 0.9191 0.1619 0.2500; P 0.0809 0.8381 0.7500"}, "phonons": {"atoms_in_the_supercell": 84, "highest_in_cm⁻¹_with_no_LO–TO_splitting": 485, "zero_point_energy_in_eV_an_atom": 0.053, "entropy_at_298_K_in_J/K_a_mole_of_formula_units": 145.4}}, "moments_in_μB": {"r²SCAN+rVV10": {"largest_on_an_atom": 0.84, "net_a_formula_unit": 0.0}}, "doubts": ["Only collinear magnetic orders that fit this cell were searched."], "run_times": ["rev-vdW-DF2 relaxation of a crystal (28 atoms): 50 s on 16 vCPUs (AMD EPYC).", "rev-vdW-DF2 single point, with a search for lower electronic states (28 atoms): 73 s on 16 vCPUs (AMD EPYC).", "r²SCAN+rVV10 single point, with a search for lower electronic states (28 atoms): 1,755 s on 16 vCPUs (Intel Xeon).", "optB88-vdW single point, with a search for lower electronic states (28 atoms): 117 s on 16 vCPUs (Intel Xeon).", "RPBE single point, with a search for lower electronic states (28 atoms): 58 s on 16 vCPUs (AMD EPYC).", "rev-vdW-DF2 forces for phonopy's finite displacements, in the DFT code (84 atoms): 2,295 s on 16 vCPUs (Intel Xeon)."]}